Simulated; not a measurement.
{"series": "Diffusion of B as an interstitial, or on a site beside an interstitial Si atom, at charge 0, along grain boundaries of Si (diamond)", "what_changes": "the boundary", "about": "These values are gathered from the members' own records, and the series may have further members that aren't given here. A pair of members is compared in the methods that have both. The methods disagree on it if two put it in opposite orders, each by more than any stated margin, and it's otherwise too close to tell if one is within that margin. Signs are counted likewise. A percentage is null where the mean size is within the margin. Agreement between methods doesn't show that they're right.", "quantities": [{"quantity": "migration barrier in the easiest direction, in eV", "methods_and_checks": ["r²SCAN forms and saddles in the DFT code, from a learned potential's search, with the other methods as single points on those structures, scaled to their own lattices. They're at 0 K, with one defect in a small periodic cell. Each migration barrier counts from the lowest state in its own cell, so a boundary that binds the mover can have a higher one than the crystal and still carry more. A migration barrier leaves out the cost of forming the defect. A charged cell has no correction for its images. DD-PBE0 is a dielectric-dependent hybrid, whose share of exact exchange, 0.085, is one over r²SCAN's electronic permittivity of the host. Too few measurements could be compared to pass or fail our migration barriers in semiconductors. The mean error of r²SCAN was 1.39 eV for 5 activation energies of guests in polycrystalline Si, two of them of one guest (51% of their size, with 4 of ours too low). A dopant's measured one includes the cost of forming the defect that carries it, which a migration barrier doesn't. Counted instead from the dopant on its site, as we did only afterwards, As's two values are 30 and 33% too low."], "members": [{"member": "Σ3 (111)[1-10] symmetric tilt boundary", "note": "For B as an interstitial, or on a site beside an interstitial Si atom, at the boundary: in r²SCAN, HSE06, DD-PBE0 and PBEsol, its lowest form has a filled level above the crystal's conduction edge, so the defect's own charge there may not be the cell's. For B as an interstitial, or on a site beside an interstitial Si atom, at the boundary: in DD-PBE0, the program doubts its electronic state at its lowest form.", "r²SCAN": 0.48, "HSE06": 0.59, "DD-PBE0": 0.64, "PBEsol": 0.94}, {"member": "Σ9 (221)[1-10] symmetric tilt boundary", "r²SCAN": 1.07, "HSE06": 1.38, "DD-PBE0": 1.24, "PBEsol": 1.24}, {"member": "Σ19 (331)[1-10] symmetric tilt boundary", "note": "For B as an interstitial, or on a site beside an interstitial Si atom, at the boundary: in DD-PBE0, the program doubts its electronic state at its highest point along [1-10].", "r²SCAN": 1.04, "HSE06": 1.23, "DD-PBE0": 1.08, "PBEsol": 0.93}, {"member": "Σ5 (310)[001] symmetric tilt boundary", "r²SCAN": 0.77, "HSE06": 0.84, "DD-PBE0": 0.8, "PBEsol": 0.9}, {"member": "Σ5 (210)[001] symmetric tilt boundary", "note": "For B as an interstitial, or on a site beside an interstitial Si atom, at the boundary: in DD-PBE0, the program doubts its electronic state at its lowest form.", "r²SCAN": 1.06, "HSE06": 1.06, "DD-PBE0": 1.02, "PBEsol": 1.09}, {"member": "Σ3 (112)[1-10] symmetric tilt boundary", "r²SCAN": 1.09, "HSE06": 1.2, "DD-PBE0": 1.16, "PBEsol": 1.32}, {"member": "Σ11 (332)[1-10] symmetric tilt boundary", "note": "For B as an interstitial, or on a site beside an interstitial Si atom, at the boundary: in DD-PBE0, the program doubts its electronic state at its highest point along [1-10].", "r²SCAN": 1.03, "HSE06": 1.24, "DD-PBE0": 1.07, "PBEsol": 0.81}, {"member": "Σ9 (114)[1-10] symmetric tilt boundary", "r²SCAN": 1.28, "HSE06": 1.33, "DD-PBE0": 1.3, "PBEsol": 1.46}, {"member": "Σ11 (113)[1-10] symmetric tilt boundary", "r²SCAN": 0.97, "HSE06": 1.08, "DD-PBE0": 1.01, "PBEsol": 1.14}, {"member": "Σ13 (510)[001] symmetric tilt boundary", "r²SCAN": 1.14, "HSE06": 1.23, "DD-PBE0": 1.18, "PBEsol": 1.2}, {"member": "Σ7 (321)[-111] symmetric tilt boundary", "r²SCAN": 2.27, "HSE06": 2.28, "DD-PBE0": 2.07, "PBEsol": 1.83}], "agreement": {"margin": 0.05, "all methods": {"on_each_member's_sign": {"agree": 11, "disagree": 0}, "on_each_pair's_order": {"agree": 32, "disagree": 8, "too_close_to_tell": 15}}, "HSE06 against r²SCAN": {"on_each_member's_sign": {"agree": 11, "disagree": 0}, "on_each_pair's_order": {"agree": 39, "disagree": 1, "too_close_to_tell": 15}, "mean_difference": 0.115, "mean_absolute_difference_as_percent_of_the_mean_size": 10.3, "mean_absolute_difference_in_changes_between_members_as_percent_of_their_mean_size": 24.6}, "DD-PBE0 against r²SCAN": {"on_each_member's_sign": {"agree": 11, "disagree": 0}, "on_each_pair's_order": {"agree": 43, "disagree": 1, "too_close_to_tell": 11}, "mean_difference": 0.0336, "mean_absolute_difference_as_percent_of_the_mean_size": 7.0, "mean_absolute_difference_in_changes_between_members_as_percent_of_their_mean_size": 24.2}, "PBEsol against r²SCAN": {"on_each_member's_sign": {"agree": 11, "disagree": 0}, "on_each_pair's_order": {"agree": 36, "disagree": 4, "too_close_to_tell": 15}, "mean_difference": 0.06, "mean_absolute_difference_as_percent_of_the_mean_size": 18.0, "mean_absolute_difference_in_changes_between_members_as_percent_of_their_mean_size": 64.9}}}, {"quantity": "segregation energy of the lowest state, in eV (negative where it's bound)", "methods_and_checks": ["r²SCAN forms and saddles in the DFT code, from a learned potential's search, with the other methods as single points on those structures, scaled to their own lattices. They're at 0 K, with one defect in a small periodic cell. Each migration barrier counts from the lowest state in its own cell, so a boundary that binds the mover can have a higher one than the crystal and still carry more. A migration barrier leaves out the cost of forming the defect. A charged cell has no correction for its images. DD-PBE0 is a dielectric-dependent hybrid, whose share of exact exchange, 0.085, is one over r²SCAN's electronic permittivity of the host. Too few measurements could be compared to pass or fail our migration barriers in semiconductors. The mean error of r²SCAN was 1.39 eV for 5 activation energies of guests in polycrystalline Si, two of them of one guest (51% of their size, with 4 of ours too low). A dopant's measured one includes the cost of forming the defect that carries it, which a migration barrier doesn't. Counted instead from the dopant on its site, as we did only afterwards, As's two values are 30 and 33% too low."], "members": [{"member": "Σ3 (111)[1-10] symmetric tilt boundary", "note": "For B as an interstitial, or on a site beside an interstitial Si atom, at the boundary: in r²SCAN, HSE06, DD-PBE0 and PBEsol, its lowest form has a filled level above the crystal's conduction edge, so the defect's own charge there may not be the cell's. For B as an interstitial, or on a site beside an interstitial Si atom, at the boundary: in DD-PBE0, the program doubts its electronic state at its lowest form. For B as an interstitial, or on a site beside an interstitial Si atom, in the perfect crystal: in r²SCAN, HSE06, DD-PBE0 and PBEsol, its lowest form has a filled level above the crystal's conduction edge, so the defect's own charge there may not be the cell's. For B as an interstitial, or on a site beside an interstitial Si atom, in the perfect crystal: in DD-PBE0, the program doubts its electronic state at its lowest form.", "r²SCAN": -0.25, "HSE06": -0.33, "DD-PBE0": -0.29, "PBEsol": -0.24}, {"member": "Σ9 (221)[1-10] symmetric tilt boundary", "note": "For B as an interstitial, or on a site beside an interstitial Si atom, in the perfect crystal: in r²SCAN, HSE06, DD-PBE0 and PBEsol, its lowest form has a filled level above the crystal's conduction edge, so the defect's own charge there may not be the cell's. For B as an interstitial, or on a site beside an interstitial Si atom, in the perfect crystal: in DD-PBE0, the program doubts its electronic state at its lowest form.", "r²SCAN": -1.03, "HSE06": -1.21, "DD-PBE0": -1.06, "PBEsol": -0.83}, {"member": "Σ19 (331)[1-10] symmetric tilt boundary", "note": "For B as an interstitial, or on a site beside an interstitial Si atom, at the boundary: in DD-PBE0, the program doubts its electronic state at its highest point along [1-10]. For B as an interstitial, or on a site beside an interstitial Si atom, in the perfect crystal: in r²SCAN, HSE06, DD-PBE0 and PBEsol, its lowest form has a filled level above the crystal's conduction edge, so the defect's own charge there may not be the cell's. For B as an interstitial, or on a site beside an interstitial Si atom, in the perfect crystal: in DD-PBE0, the program doubts its electronic state at its lowest form.", "r²SCAN": -1.02, "HSE06": -1.09, "DD-PBE0": -0.93, "PBEsol": -0.54}, {"member": "Σ5 (310)[001] symmetric tilt boundary", "note": "For B as an interstitial, or on a site beside an interstitial Si atom, in the perfect crystal: in r²SCAN, HSE06, DD-PBE0 and PBEsol, its lowest form has a filled level above the crystal's conduction edge, so the defect's own charge there may not be the cell's. For B as an interstitial, or on a site beside an interstitial Si atom, in the perfect crystal: in DD-PBE0, the program doubts its electronic state at its lowest form.", "r²SCAN": -1.05, "HSE06": -1.13, "DD-PBE0": -0.96, "PBEsol": -0.55}, {"member": "Σ5 (210)[001] symmetric tilt boundary", "note": "For B as an interstitial, or on a site beside an interstitial Si atom, at the boundary: in DD-PBE0, the program doubts its electronic state at its lowest form. For B as an interstitial, or on a site beside an interstitial Si atom, in the perfect crystal: in r²SCAN, HSE06, DD-PBE0 and PBEsol, its lowest form has a filled level above the crystal's conduction edge, so the defect's own charge there may not be the cell's. For B as an interstitial, or on a site beside an interstitial Si atom, in the perfect crystal: in DD-PBE0, the program doubts its electronic state at its lowest form.", "r²SCAN": -1.16, "HSE06": -1.19, "DD-PBE0": -1.03, "PBEsol": -0.61}, {"member": "Σ3 (112)[1-10] symmetric tilt boundary", "note": "For B as an interstitial, or on a site beside an interstitial Si atom, in the perfect crystal: in r²SCAN, HSE06, DD-PBE0 and PBEsol, its lowest form has a filled level above the crystal's conduction edge, so the defect's own charge there may not be the cell's. For B as an interstitial, or on a site beside an interstitial Si atom, in the perfect crystal: in DD-PBE0, the program doubts its electronic state at its lowest form.", "r²SCAN": -1.27, "HSE06": -1.39, "DD-PBE0": -1.2, "PBEsol": -0.88}, {"member": "Σ11 (332)[1-10] symmetric tilt boundary", "note": "For B as an interstitial, or on a site beside an interstitial Si atom, at the boundary: in DD-PBE0, the program doubts its electronic state at its highest point along [1-10]. For B as an interstitial, or on a site beside an interstitial Si atom, in the perfect crystal: in r²SCAN, HSE06, DD-PBE0 and PBEsol, its lowest form has a filled level above the crystal's conduction edge, so the defect's own charge there may not be the cell's. For B as an interstitial, or on a site beside an interstitial Si atom, in the perfect crystal: in DD-PBE0, the program doubts its electronic state at its lowest form.", "r²SCAN": -1.32, "HSE06": -1.42, "DD-PBE0": -1.22, "PBEsol": -0.71}, {"member": "Σ9 (114)[1-10] symmetric tilt boundary", "note": "For B as an interstitial, or on a site beside an interstitial Si atom, in the perfect crystal: in r²SCAN, HSE06, DD-PBE0 and PBEsol, its lowest form has a filled level above the crystal's conduction edge, so the defect's own charge there may not be the cell's. For B as an interstitial, or on a site beside an interstitial Si atom, in the perfect crystal: in DD-PBE0, the program doubts its electronic state at its lowest form.", "r²SCAN": -1.26, "HSE06": -1.33, "DD-PBE0": -1.17, "PBEsol": -0.78}, {"member": "Σ11 (113)[1-10] symmetric tilt boundary", "note": "For B as an interstitial, or on a site beside an interstitial Si atom, in the perfect crystal: in r²SCAN, HSE06, DD-PBE0 and PBEsol, its lowest form has a filled level above the crystal's conduction edge, so the defect's own charge there may not be the cell's. For B as an interstitial, or on a site beside an interstitial Si atom, in the perfect crystal: in DD-PBE0, the program doubts its electronic state at its lowest form.", "r²SCAN": -1.14, "HSE06": -1.22, "DD-PBE0": -1.03, "PBEsol": -0.7}, {"member": "Σ13 (510)[001] symmetric tilt boundary", "note": "For B as an interstitial, or on a site beside an interstitial Si atom, in the perfect crystal: in r²SCAN, HSE06, DD-PBE0 and PBEsol, its lowest form has a filled level above the crystal's conduction edge, so the defect's own charge there may not be the cell's. For B as an interstitial, or on a site beside an interstitial Si atom, in the perfect crystal: in DD-PBE0, the program doubts its electronic state at its lowest form.", "r²SCAN": -1.61, "HSE06": -1.71, "DD-PBE0": -1.51, "PBEsol": -1.01}, {"member": "Σ7 (321)[-111] symmetric tilt boundary", "note": "For B as an interstitial, or on a site beside an interstitial Si atom, in the perfect crystal: in r²SCAN, HSE06, DD-PBE0 and PBEsol, its lowest form has a filled level above the crystal's conduction edge, so the defect's own charge there may not be the cell's. For B as an interstitial, or on a site beside an interstitial Si atom, in the perfect crystal: in DD-PBE0, the program doubts its electronic state at its lowest form.", "r²SCAN": -2.77, "HSE06": -2.85, "DD-PBE0": -2.54, "PBEsol": -1.91}], "agreement": {"margin": 0.05, "all methods": {"on_each_member's_sign": {"agree": 11, "disagree": 0}, "on_each_pair's_order": {"agree": 42, "disagree": 4, "too_close_to_tell": 9}}, "HSE06 against r²SCAN": {"on_each_member's_sign": {"agree": 11, "disagree": 0}, "on_each_pair's_order": {"agree": 47, "disagree": 0, "too_close_to_tell": 8}, "mean_difference": -0.09, "mean_absolute_difference_as_percent_of_the_mean_size": 7.1, "mean_absolute_difference_in_changes_between_members_as_percent_of_their_mean_size": 6.6}, "DD-PBE0 against r²SCAN": {"on_each_member's_sign": {"agree": 11, "disagree": 0}, "on_each_pair's_order": {"agree": 46, "disagree": 0, "too_close_to_tell": 9}, "mean_difference": 0.0855, "mean_absolute_difference_as_percent_of_the_mean_size": 7.8, "mean_absolute_difference_in_changes_between_members_as_percent_of_their_mean_size": 13.1}, "PBEsol against r²SCAN": {"on_each_member's_sign": {"agree": 11, "disagree": 0}, "on_each_pair's_order": {"agree": 42, "disagree": 4, "too_close_to_tell": 9}, "mean_difference": 0.465, "mean_absolute_difference_as_percent_of_the_mean_size": 36.9, "mean_absolute_difference_in_changes_between_members_as_percent_of_their_mean_size": 41.2}}}, {"quantity": "migration barrier in the easiest direction less the perfect crystal's, in eV", "methods_and_checks": ["r²SCAN forms and saddles in the DFT code, from a learned potential's search, with the other methods as single points on those structures, scaled to their own lattices. They're at 0 K, with one defect in a small periodic cell. Each migration barrier counts from the lowest state in its own cell, so a boundary that binds the mover can have a higher one than the crystal and still carry more. A migration barrier leaves out the cost of forming the defect. A charged cell has no correction for its images. DD-PBE0 is a dielectric-dependent hybrid, whose share of exact exchange, 0.085, is one over r²SCAN's electronic permittivity of the host. Too few measurements could be compared to pass or fail our migration barriers in semiconductors. The mean error of r²SCAN was 1.39 eV for 5 activation energies of guests in polycrystalline Si, two of them of one guest (51% of their size, with 4 of ours too low). A dopant's measured one includes the cost of forming the defect that carries it, which a migration barrier doesn't. Counted instead from the dopant on its site, as we did only afterwards, As's two values are 30 and 33% too low."], "members": [{"member": "Σ3 (111)[1-10] symmetric tilt boundary", "note": "For B as an interstitial, or on a site beside an interstitial Si atom, at the boundary: in r²SCAN, HSE06, DD-PBE0 and PBEsol, its lowest form has a filled level above the crystal's conduction edge, so the defect's own charge there may not be the cell's. For B as an interstitial, or on a site beside an interstitial Si atom, at the boundary: in DD-PBE0, the program doubts its electronic state at its lowest form. For B as an interstitial, or on a site beside an interstitial Si atom, in the perfect crystal: in r²SCAN, HSE06, DD-PBE0 and PBEsol, its lowest form has a filled level above the crystal's conduction edge, so the defect's own charge there may not be the cell's. For B as an interstitial, or on a site beside an interstitial Si atom, in the perfect crystal: in DD-PBE0, the program doubts its electronic state at its lowest form.", "r²SCAN": 0.21, "HSE06": 0.28, "DD-PBE0": 0.25, "PBEsol": 0.22}, {"member": "Σ9 (221)[1-10] symmetric tilt boundary", "note": "For B as an interstitial, or on a site beside an interstitial Si atom, in the perfect crystal: in r²SCAN, HSE06, DD-PBE0 and PBEsol, its lowest form has a filled level above the crystal's conduction edge, so the defect's own charge there may not be the cell's. For B as an interstitial, or on a site beside an interstitial Si atom, in the perfect crystal: in DD-PBE0, the program doubts its electronic state at its lowest form.", "r²SCAN": 0.81, "HSE06": 1.06, "DD-PBE0": 0.85, "PBEsol": 0.51}, {"member": "Σ19 (331)[1-10] symmetric tilt boundary", "note": "For B as an interstitial, or on a site beside an interstitial Si atom, at the boundary: in DD-PBE0, the program doubts its electronic state at its highest point along [1-10]. For B as an interstitial, or on a site beside an interstitial Si atom, in the perfect crystal: in r²SCAN, HSE06, DD-PBE0 and PBEsol, its lowest form has a filled level above the crystal's conduction edge, so the defect's own charge there may not be the cell's. For B as an interstitial, or on a site beside an interstitial Si atom, in the perfect crystal: in DD-PBE0, the program doubts its electronic state at its lowest form.", "r²SCAN": 0.77, "HSE06": 0.91, "DD-PBE0": 0.69, "PBEsol": 0.2}, {"member": "Σ5 (310)[001] symmetric tilt boundary", "note": "For B as an interstitial, or on a site beside an interstitial Si atom, in the perfect crystal: in r²SCAN, HSE06, DD-PBE0 and PBEsol, its lowest form has a filled level above the crystal's conduction edge, so the defect's own charge there may not be the cell's. For B as an interstitial, or on a site beside an interstitial Si atom, in the perfect crystal: in DD-PBE0, the program doubts its electronic state at its lowest form.", "r²SCAN": 0.51, "HSE06": 0.53, "DD-PBE0": 0.41, "PBEsol": 0.17}, {"member": "Σ5 (210)[001] symmetric tilt boundary", "note": "For B as an interstitial, or on a site beside an interstitial Si atom, at the boundary: in DD-PBE0, the program doubts its electronic state at its lowest form. For B as an interstitial, or on a site beside an interstitial Si atom, in the perfect crystal: in r²SCAN, HSE06, DD-PBE0 and PBEsol, its lowest form has a filled level above the crystal's conduction edge, so the defect's own charge there may not be the cell's. For B as an interstitial, or on a site beside an interstitial Si atom, in the perfect crystal: in DD-PBE0, the program doubts its electronic state at its lowest form.", "r²SCAN": 0.79, "HSE06": 0.75, "DD-PBE0": 0.63, "PBEsol": 0.36}, {"member": "Σ3 (112)[1-10] symmetric tilt boundary", "note": "For B as an interstitial, or on a site beside an interstitial Si atom, in the perfect crystal: in r²SCAN, HSE06, DD-PBE0 and PBEsol, its lowest form has a filled level above the crystal's conduction edge, so the defect's own charge there may not be the cell's. For B as an interstitial, or on a site beside an interstitial Si atom, in the perfect crystal: in DD-PBE0, the program doubts its electronic state at its lowest form.", "r²SCAN": 0.82, "HSE06": 0.88, "DD-PBE0": 0.77, "PBEsol": 0.59}, {"member": "Σ11 (332)[1-10] symmetric tilt boundary", "note": "For B as an interstitial, or on a site beside an interstitial Si atom, at the boundary: in DD-PBE0, the program doubts its electronic state at its highest point along [1-10]. For B as an interstitial, or on a site beside an interstitial Si atom, in the perfect crystal: in r²SCAN, HSE06, DD-PBE0 and PBEsol, its lowest form has a filled level above the crystal's conduction edge, so the defect's own charge there may not be the cell's. For B as an interstitial, or on a site beside an interstitial Si atom, in the perfect crystal: in DD-PBE0, the program doubts its electronic state at its lowest form.", "r²SCAN": 0.76, "HSE06": 0.92, "DD-PBE0": 0.68, "PBEsol": 0.08}, {"member": "Σ9 (114)[1-10] symmetric tilt boundary", "note": "For B as an interstitial, or on a site beside an interstitial Si atom, in the perfect crystal: in r²SCAN, HSE06, DD-PBE0 and PBEsol, its lowest form has a filled level above the crystal's conduction edge, so the defect's own charge there may not be the cell's. For B as an interstitial, or on a site beside an interstitial Si atom, in the perfect crystal: in DD-PBE0, the program doubts its electronic state at its lowest form.", "r²SCAN": 1.01, "HSE06": 1.01, "DD-PBE0": 0.91, "PBEsol": 0.73}, {"member": "Σ11 (113)[1-10] symmetric tilt boundary", "note": "For B as an interstitial, or on a site beside an interstitial Si atom, in the perfect crystal: in r²SCAN, HSE06, DD-PBE0 and PBEsol, its lowest form has a filled level above the crystal's conduction edge, so the defect's own charge there may not be the cell's. For B as an interstitial, or on a site beside an interstitial Si atom, in the perfect crystal: in DD-PBE0, the program doubts its electronic state at its lowest form.", "r²SCAN": 0.7, "HSE06": 0.76, "DD-PBE0": 0.61, "PBEsol": 0.42}, {"member": "Σ13 (510)[001] symmetric tilt boundary", "note": "For B as an interstitial, or on a site beside an interstitial Si atom, in the perfect crystal: in r²SCAN, HSE06, DD-PBE0 and PBEsol, its lowest form has a filled level above the crystal's conduction edge, so the defect's own charge there may not be the cell's. For B as an interstitial, or on a site beside an interstitial Si atom, in the perfect crystal: in DD-PBE0, the program doubts its electronic state at its lowest form.", "r²SCAN": 0.88, "HSE06": 0.92, "DD-PBE0": 0.79, "PBEsol": 0.48}, {"member": "Σ7 (321)[-111] symmetric tilt boundary", "note": "For B as an interstitial, or on a site beside an interstitial Si atom, in the perfect crystal: in r²SCAN, HSE06, DD-PBE0 and PBEsol, its lowest form has a filled level above the crystal's conduction edge, so the defect's own charge there may not be the cell's. For B as an interstitial, or on a site beside an interstitial Si atom, in the perfect crystal: in DD-PBE0, the program doubts its electronic state at its lowest form.", "r²SCAN": 2.0, "HSE06": 1.96, "DD-PBE0": 1.68, "PBEsol": 1.1}], "agreement": {"margin": 0.05, "all methods": {"on_each_member's_sign": {"agree": 11, "disagree": 0}, "on_each_pair's_order": {"agree": 32, "disagree": 10, "too_close_to_tell": 13}}, "HSE06 against r²SCAN": {"on_each_member's_sign": {"agree": 11, "disagree": 0}, "on_each_pair's_order": {"agree": 39, "disagree": 1, "too_close_to_tell": 15}, "mean_difference": 0.0655, "mean_absolute_difference_as_percent_of_the_mean_size": 9.5, "mean_absolute_difference_in_changes_between_members_as_percent_of_their_mean_size": 23.9}, "DD-PBE0 against r²SCAN": {"on_each_member's_sign": {"agree": 11, "disagree": 0}, "on_each_pair's_order": {"agree": 43, "disagree": 1, "too_close_to_tell": 11}, "mean_difference": -0.09, "mean_absolute_difference_as_percent_of_the_mean_size": 12.4, "mean_absolute_difference_in_changes_between_members_as_percent_of_their_mean_size": 24.0}, "PBEsol against r²SCAN": {"on_each_member's_sign": {"agree": 11, "disagree": 0}, "on_each_pair's_order": {"agree": 36, "disagree": 6, "too_close_to_tell": 13}, "mean_difference": -0.4, "mean_absolute_difference_as_percent_of_the_mean_size": 47.7, "mean_absolute_difference_in_changes_between_members_as_percent_of_their_mean_size": 65.4}}}, {"quantity": "activation energy of that mover's dilute flux in the easiest direction less the perfect crystal's, in eV (with the segregation energy counted)", "methods_and_checks": ["r²SCAN forms and saddles in the DFT code, from a learned potential's search, with the other methods as single points on those structures, scaled to their own lattices. They're at 0 K, with one defect in a small periodic cell. Each migration barrier counts from the lowest state in its own cell, so a boundary that binds the mover can have a higher one than the crystal and still carry more. A migration barrier leaves out the cost of forming the defect. A charged cell has no correction for its images. DD-PBE0 is a dielectric-dependent hybrid, whose share of exact exchange, 0.085, is one over r²SCAN's electronic permittivity of the host. Too few measurements could be compared to pass or fail our migration barriers in semiconductors. The mean error of r²SCAN was 1.39 eV for 5 activation energies of guests in polycrystalline Si, two of them of one guest (51% of their size, with 4 of ours too low). A dopant's measured one includes the cost of forming the defect that carries it, which a migration barrier doesn't. Counted instead from the dopant on its site, as we did only afterwards, As's two values are 30 and 33% too low."], "members": [{"member": "Σ3 (111)[1-10] symmetric tilt boundary", "note": "For B as an interstitial, or on a site beside an interstitial Si atom, at the boundary: in r²SCAN, HSE06, DD-PBE0 and PBEsol, its lowest form has a filled level above the crystal's conduction edge, so the defect's own charge there may not be the cell's. For B as an interstitial, or on a site beside an interstitial Si atom, at the boundary: in DD-PBE0, the program doubts its electronic state at its lowest form. For B as an interstitial, or on a site beside an interstitial Si atom, in the perfect crystal: in r²SCAN, HSE06, DD-PBE0 and PBEsol, its lowest form has a filled level above the crystal's conduction edge, so the defect's own charge there may not be the cell's. For B as an interstitial, or on a site beside an interstitial Si atom, in the perfect crystal: in DD-PBE0, the program doubts its electronic state at its lowest form.", "r²SCAN": -0.05, "HSE06": -0.05, "DD-PBE0": -0.04, "PBEsol": -0.02}, {"member": "Σ9 (221)[1-10] symmetric tilt boundary", "note": "For B as an interstitial, or on a site beside an interstitial Si atom, in the perfect crystal: in r²SCAN, HSE06, DD-PBE0 and PBEsol, its lowest form has a filled level above the crystal's conduction edge, so the defect's own charge there may not be the cell's. For B as an interstitial, or on a site beside an interstitial Si atom, in the perfect crystal: in DD-PBE0, the program doubts its electronic state at its lowest form.", "r²SCAN": -0.22, "HSE06": -0.15, "DD-PBE0": -0.2, "PBEsol": -0.32}, {"member": "Σ19 (331)[1-10] symmetric tilt boundary", "note": "For B as an interstitial, or on a site beside an interstitial Si atom, at the boundary: in DD-PBE0, the program doubts its electronic state at its highest point along [1-10]. For B as an interstitial, or on a site beside an interstitial Si atom, in the perfect crystal: in r²SCAN, HSE06, DD-PBE0 and PBEsol, its lowest form has a filled level above the crystal's conduction edge, so the defect's own charge there may not be the cell's. For B as an interstitial, or on a site beside an interstitial Si atom, in the perfect crystal: in DD-PBE0, the program doubts its electronic state at its lowest form.", "r²SCAN": -0.25, "HSE06": -0.18, "DD-PBE0": -0.24, "PBEsol": -0.34}, {"member": "Σ5 (310)[001] symmetric tilt boundary", "note": "For B as an interstitial, or on a site beside an interstitial Si atom, in the perfect crystal: in r²SCAN, HSE06, DD-PBE0 and PBEsol, its lowest form has a filled level above the crystal's conduction edge, so the defect's own charge there may not be the cell's. For B as an interstitial, or on a site beside an interstitial Si atom, in the perfect crystal: in DD-PBE0, the program doubts its electronic state at its lowest form.", "r²SCAN": -0.54, "HSE06": -0.6, "DD-PBE0": -0.55, "PBEsol": -0.38}, {"member": "Σ5 (210)[001] symmetric tilt boundary", "note": "For B as an interstitial, or on a site beside an interstitial Si atom, at the boundary: in DD-PBE0, the program doubts its electronic state at its lowest form. For B as an interstitial, or on a site beside an interstitial Si atom, in the perfect crystal: in r²SCAN, HSE06, DD-PBE0 and PBEsol, its lowest form has a filled level above the crystal's conduction edge, so the defect's own charge there may not be the cell's. For B as an interstitial, or on a site beside an interstitial Si atom, in the perfect crystal: in DD-PBE0, the program doubts its electronic state at its lowest form.", "r²SCAN": -0.38, "HSE06": -0.44, "DD-PBE0": -0.4, "PBEsol": -0.25}, {"member": "Σ3 (112)[1-10] symmetric tilt boundary", "note": "For B as an interstitial, or on a site beside an interstitial Si atom, in the perfect crystal: in r²SCAN, HSE06, DD-PBE0 and PBEsol, its lowest form has a filled level above the crystal's conduction edge, so the defect's own charge there may not be the cell's. For B as an interstitial, or on a site beside an interstitial Si atom, in the perfect crystal: in DD-PBE0, the program doubts its electronic state at its lowest form.", "r²SCAN": -0.46, "HSE06": -0.51, "DD-PBE0": -0.43, "PBEsol": -0.29}, {"member": "Σ11 (332)[1-10] symmetric tilt boundary", "note": "For B as an interstitial, or on a site beside an interstitial Si atom, at the boundary: in DD-PBE0, the program doubts its electronic state at its highest point along [1-10]. For B as an interstitial, or on a site beside an interstitial Si atom, in the perfect crystal: in r²SCAN, HSE06, DD-PBE0 and PBEsol, its lowest form has a filled level above the crystal's conduction edge, so the defect's own charge there may not be the cell's. For B as an interstitial, or on a site beside an interstitial Si atom, in the perfect crystal: in DD-PBE0, the program doubts its electronic state at its lowest form.", "r²SCAN": -0.56, "HSE06": -0.49, "DD-PBE0": -0.54, "PBEsol": -0.62}, {"member": "Σ9 (114)[1-10] symmetric tilt boundary", "note": "For B as an interstitial, or on a site beside an interstitial Si atom, in the perfect crystal: in r²SCAN, HSE06, DD-PBE0 and PBEsol, its lowest form has a filled level above the crystal's conduction edge, so the defect's own charge there may not be the cell's. For B as an interstitial, or on a site beside an interstitial Si atom, in the perfect crystal: in DD-PBE0, the program doubts its electronic state at its lowest form.", "r²SCAN": -0.25, "HSE06": -0.32, "DD-PBE0": -0.26, "PBEsol": -0.05}, {"member": "Σ11 (113)[1-10] symmetric tilt boundary", "note": "For B as an interstitial, or on a site beside an interstitial Si atom, in the perfect crystal: in r²SCAN, HSE06, DD-PBE0 and PBEsol, its lowest form has a filled level above the crystal's conduction edge, so the defect's own charge there may not be the cell's. For B as an interstitial, or on a site beside an interstitial Si atom, in the perfect crystal: in DD-PBE0, the program doubts its electronic state at its lowest form.", "r²SCAN": -0.44, "HSE06": -0.45, "DD-PBE0": -0.41, "PBEsol": -0.28}, {"member": "Σ13 (510)[001] symmetric tilt boundary", "note": "For B as an interstitial, or on a site beside an interstitial Si atom, in the perfect crystal: in r²SCAN, HSE06, DD-PBE0 and PBEsol, its lowest form has a filled level above the crystal's conduction edge, so the defect's own charge there may not be the cell's. For B as an interstitial, or on a site beside an interstitial Si atom, in the perfect crystal: in DD-PBE0, the program doubts its electronic state at its lowest form.", "r²SCAN": -0.74, "HSE06": -0.8, "DD-PBE0": -0.72, "PBEsol": -0.53}, {"member": "Σ7 (321)[-111] symmetric tilt boundary", "note": "For B as an interstitial, or on a site beside an interstitial Si atom, in the perfect crystal: in r²SCAN, HSE06, DD-PBE0 and PBEsol, its lowest form has a filled level above the crystal's conduction edge, so the defect's own charge there may not be the cell's. For B as an interstitial, or on a site beside an interstitial Si atom, in the perfect crystal: in DD-PBE0, the program doubts its electronic state at its lowest form.", "r²SCAN": -0.77, "HSE06": -0.89, "DD-PBE0": -0.87, "PBEsol": -0.81}], "agreement": {"margin": 0.05, "all methods": {"on_each_member's_sign": {"agree": 9, "disagree": 0, "too_close_to_tell": 2}, "on_each_pair's_order": {"agree": 35, "disagree": 7, "too_close_to_tell": 13}}, "HSE06 against r²SCAN": {"on_each_member's_sign": {"agree": 10, "disagree": 0, "too_close_to_tell": 1}, "on_each_pair's_order": {"agree": 45, "disagree": 0, "too_close_to_tell": 10}, "mean_difference": -0.02, "mean_absolute_difference_as_percent_of_the_mean_size": 13.7, "mean_absolute_difference_in_changes_between_members_as_percent_of_their_mean_size": 28.5}, "DD-PBE0 against r²SCAN": {"on_each_member's_sign": {"agree": 10, "disagree": 0, "too_close_to_tell": 1}, "on_each_pair's_order": {"agree": 47, "disagree": 0, "too_close_to_tell": 8}, "mean_difference": 0.0, "mean_absolute_difference_as_percent_of_the_mean_size": 6.0, "mean_absolute_difference_in_changes_between_members_as_percent_of_their_mean_size": 13.9}, "PBEsol against r²SCAN": {"on_each_member's_sign": {"agree": 9, "disagree": 0, "too_close_to_tell": 2}, "on_each_pair's_order": {"agree": 38, "disagree": 4, "too_close_to_tell": 13}, "mean_difference": 0.07, "mean_absolute_difference_as_percent_of_the_mean_size": 29.0, "mean_absolute_difference_in_changes_between_members_as_percent_of_their_mean_size": 54.1}}}]}